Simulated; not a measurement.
{"formula": "Li2Sr4Cd3P6", "space_group": "Cmcm", "property": "band gap", "method": {"name": "HSE06, without phonons or spin–orbit coupling, but for the values that name the coupling", "program": "dft", "known_error": "In our tests on 150 semiconductors to which it gave 1 to 4 eV, HSE06 missed the measured gap by 0.3 eV on average, and was up to about 1 eV too narrow in ionic ones."}, "notes": ["HSE06's band edges were sought on its k-mesh, at points where the ground state's bands lie at or near their edges, and where its own levels pointed to a narrower gap. So a place that symmetry doesn't fix is usually taken from those bands, and is only rough.", "Coordinates of k are in the reciprocal axes of the conventional cell."], "structure": {"cell": {"a": 4.37, "b": 19.444, "c": 16.052}, "sites": [["Li", "4c", 0, 0.0609, 0.25], ["Li", "4c", 0, 0.3495, 0.25], ["Sr", "8f", 0, 0.3285, 0.569], ["Sr", "8f", 0, 0.485, 0.1223], ["Cd", "4c", 0, 0.2014, 0.25], ["Cd", "8f", 0, 0.1495, 0.6193], ["P", "4c", 0, 0.6175, 0.25], ["P", "4c", 0, 0.9323, 0.25], ["P", "8f", 0, 0.0571, 0.0156], ["P", "8f", 0, 0.2776, 0.1136]], "relaxed_in": "r²SCAN", "starting_structure": "a guess, made by putting other elements into another crystal's structure, and relaxing or resizing it with learned potentials"}, "values": {"band_gap_eV": 1.33, "gap_type": "indirect", "valence_top_at": "zone-boundary point k = (0, 1, 0)", "conduction_bottom_at": "near k = (0, 0.59, 0)", "least_direct_gap_eV": 1.39, "least_direct_gap_at": "near k = (0, 1, 0.25)", "band_gap_with_spin_orbit_eV": 1.33}, "ground_state": {"method": "r²SCAN", "program": "dft", "energy_above_hull_meV_per_atom": 0, "band_gap_eV": 0.98, "magnetic_order": "none"}, "notes_on_the_results": {"notes": ["At their nearest, the two edges' k-points lie 0.13 Å⁻¹ apart.", "Spin–orbit coupling doesn't change the gap in r²SCAN on this structure, and so is taken not to change HSE06's."]}, "run_times": {"this_property": ["HSE06 single point with band energies (30 atoms, 20 k-points, bands at 6 k-points): 54 s on 32 vCPUs (Intel Xeon).", "r²SCAN+SOC single point with band energies (30 atoms, 24 k-points, with a search for the band edges over many further k-points): 90 s on 16 vCPUs (Intel Xeon).", "Together these used 53 vCPU-minutes.", "Of these, the runs added for a study of the band edges with spin–orbit coupling (methods run: r²SCAN+SOC) used 24 vCPU-minutes.", "A calculation may also rest on runs that weren't added for it."]}}